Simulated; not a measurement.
{"series": "Adsorption of compounds of Ru on amorphous SiO₂ with 4.1 F per nm²", "what_changes": "the ligands", "about": "These values are gathered from the members' own records, and the series may have further members that aren't given here. A pair of members is compared in the methods that have both. The methods disagree on it if two put it in opposite orders, each by more than any stated margin, and it's otherwise too close to tell if one is within that margin. Signs are counted likewise. A percentage is null where the mean size is within the margin. Agreement between methods doesn't show that they're right.", "quantities": [{"quantity": "adsorption energy, in eV", "methods_and_checks": ["Plane-wave PAW DFT, with one adsorbate in a periodic slab's cell. A learned potential proposed the poses, r²SCAN+rVV10 relaxed the best, and the other functionals took its lowest structure, which they relaxed again on metals and left as it was elsewhere, so another form may be lower in them. Each value is for the lowest structure found in which the adsorbate stays whole, counted from the clean slab and the free adsorbate, and is negative for binding. A member that reacted in every start, or in effect in its lowest structure, is missing. Reactions weren't searched for and no barrier was calculated, so a member with no remark on a lower product may be only metastable too. Members can also differ in their cell, as each one's coverage shows, and unlike surfaces in their slab's thickness and in how fully they're ended."], "members": [{"member": "RuO4", "note": "0.7 per nm²; no bond to the surface, reaching below the outermost atoms; counted from a metastable form of the clean slab; its class is unchecked against measurements", "r²SCAN+rVV10": -0.51, "rev-vdW-DF2": -0.4, "RPBE-D3": -0.53, "HSE06-D3": -0.61, "ωB97M-V": -0.5}, {"member": "RuCp2", "note": "0.7 per nm²; no bond to the surface, reaching below the outermost atoms; counted from a metastable form of the clean slab; its class is unchecked against measurements", "r²SCAN+rVV10": -0.6, "rev-vdW-DF2": -0.51, "RPBE-D3": -0.57, "HSE06-D3": -0.7, "ωB97M-V": -0.65}, {"member": "Ru(chd)(CO)3", "note": "0.7 per nm²; no bond to the surface, reaching below the outermost atoms; counted from a metastable form of the clean slab; its class is unchecked against measurements", "r²SCAN+rVV10": -0.77, "rev-vdW-DF2": -0.65, "RPBE-D3": -0.69, "HSE06-D3": -0.86, "ωB97M-V": -0.81}, {"member": "RuCpEt(CO)2", "note": "0.7 per nm²; no bond to the surface, reaching below the outermost atoms; counted from a metastable form of the clean slab; its class is unchecked against measurements", "r²SCAN+rVV10": -0.81, "rev-vdW-DF2": -0.69, "RPBE-D3": -0.73, "HSE06-D3": -0.89, "ωB97M-V": -0.86}, {"member": "Ru(C6H6)(chd)", "note": "0.7 per nm²; no bond to the surface, reaching below the outermost atoms; counted from a metastable form of the clean slab; its class is unchecked against measurements", "r²SCAN+rVV10": -0.68, "rev-vdW-DF2": -0.58, "RPBE-D3": -0.64, "HSE06-D3": -0.79, "ωB97M-V": -0.76}, {"member": "Ru(EtCp)(dmpd)", "note": "0.7 per nm²; no bond to the surface, reaching below the outermost atoms; counted from a metastable form of the clean slab; its class is unchecked against measurements", "r²SCAN+rVV10": -0.74, "rev-vdW-DF2": -0.64, "RPBE-D3": -0.7, "HSE06-D3": -0.86, "ωB97M-V": -0.81}], "agreement": {"margin": 0.05, "all methods": {"on_each_member's_sign": {"agree": 6, "disagree": 0}, "on_each_pair's_order": {"agree": 9, "disagree": 0, "too_close_to_tell": 6}}, "rev-vdW-DF2 against r²SCAN+rVV10": {"on_each_member's_sign": {"agree": 6, "disagree": 0}, "on_each_pair's_order": {"agree": 12, "disagree": 0, "too_close_to_tell": 3}, "mean_difference": 0.107, "mean_absolute_difference_as_percent_of_the_mean_size": 15.6, "mean_absolute_difference_in_changes_between_members_as_percent_of_their_mean_size": 10.6}, "RPBE-D3 against r²SCAN+rVV10": {"on_each_member's_sign": {"agree": 6, "disagree": 0}, "on_each_pair's_order": {"agree": 10, "disagree": 0, "too_close_to_tell": 5}, "mean_difference": 0.0417, "mean_absolute_difference_as_percent_of_the_mean_size": 7.1, "mean_absolute_difference_in_changes_between_members_as_percent_of_their_mean_size": 31.4}, "HSE06-D3 against r²SCAN+rVV10": {"on_each_member's_sign": {"agree": 6, "disagree": 0}, "on_each_pair's_order": {"agree": 12, "disagree": 0, "too_close_to_tell": 3}, "mean_difference": -0.1, "mean_absolute_difference_as_percent_of_the_mean_size": 14.6, "mean_absolute_difference_in_changes_between_members_as_percent_of_their_mean_size": 12.6}, "ωB97M-V against r²SCAN+rVV10": {"on_each_member's_sign": {"agree": 6, "disagree": 0}, "on_each_pair's_order": {"agree": 10, "disagree": 0, "too_close_to_tell": 5}, "mean_difference": -0.0467, "mean_absolute_difference_as_percent_of_the_mean_size": 7.3, "mean_absolute_difference_in_changes_between_members_as_percent_of_their_mean_size": 26.1}}}]}